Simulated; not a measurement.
{"material": "Ia-3 La₂O₃(110) on P-4m2 InGaP₂(112) [zincblende (110)]", "family": "junctions of semiconductors and insulators", "design": {"substrate": "InGaP2", "film": "La2O3 Ia-3", "fit": 1}, "method": "One abrupt interface between two stoichiometric slabs in vacuum, at 0 K, with the film strained to the substrate. Indices are on the axes of each space group's standard setting. Each crystal was relaxed beforehand in r²SCAN+rVV10 in VASP. The learned potential PET-MAD ranked its faces and endings, and with D3 chose the arrangement, and but for magnetic metals and some other magnets set the film's thinning and inner displacements and each slab's far face, which DFT holds as they are. r²SCAN+rVV10 in our DFT code (PAW, 480 eV, dipole correction) relaxed up to 6 Å on each side of the interface, and the same atoms of each slab alone, for up to three pairs of endings. The values are those of the pair with the highest work of separation less the cost of its two cuts, which is the potential's less what the bare slabs gain in DFT. Band edges are those of the unstrained bulk crystals in HSE06, plus any spin–orbit shift from r²SCAN in VASP, lined up by the atoms' potentials in each slab's middle, and followed to the interface along any field there.", "check_against_measurements": {"summary": "The valence offsets were compared with published measurements on 103 pairs, whatever face was measured, and the conduction offsets on 40, many of them derived from measured gaps. They were 0.91 and 0.93 eV off (root mean square). Half of the valence offsets were within 0.38 eV, but 19 missed by over 1 eV, and the worst by 3.9 eV. Sorted afterwards, those with a face that is said to be made neutral by a partly filled plane, or with a warning of a field, did no better than predicting no change, and those with a gap of over 6 eV were about 1.2 eV off. The work and the dipole are unchecked. About a fifth of the library was added after this comparison: most of its magnets, ordered alloys and semimetals, every crystal of over 24 atoms, and those with Pr, Nd or a noble gas.", "properties": {"valence offset": {"bar": "missed, with a mean error in a change of 0.92 eV, against a bar of 0.35 and 1.76 for predicting no change", "least_change_taken_as_resolved": "0.95 eV"}, "conduction offset": {"bar": "missed, with a mean error in a change of 0.70 eV, against a bar of 0.35 and 1.42 for predicting no change", "least_change_taken_as_resolved": "0.95 eV"}}}, "warnings": ["InGaP₂ is a small ordered cell, which stands for a crystal whose mixed atoms are usually disordered. Its gap and band edges may differ from a random one's by a few tenths of an eV.", "Only those faces of La₂O₃ that have small cells were tried, so it may have one of lower energy.", "Nothing tests how far the two crystals would react in time, or whether this interface could be grown. Other faces, endings or oxygen contents can give very different values."], "substrate": {"formula": "InGaP2", "space_group": "P-4m2", "lattice_lengths_A": [3.985, 3.985, 5.709], "face": "(112)", "cells_in_the_ending": 1, "outer_planes_before_relaxing": "InGaP₂, InGaP₂ at 2.1 Å", "on_the_relaxed_bare_face": "each element's outermost atom lies at a depth of 0.0 Å for P, 0.7 Å for In and 0.8 Å for Ga", "hse06_gap_eV": 1.78, "r2scan_rvv10_gap_without_spin_orbit_coupling_eV": 1.39, "spin_orbit_coupling_included": true, "bare_ionisation_energy_eV": 5.56, "bare_electron_affinity_eV": 3.78}, "film": {"formula": "La2O3", "space_group": "Ia-3", "lattice_lengths_A": [11.335, 11.335, 11.335], "face": "(110)", "cells_in_the_ending": 1, "outer_planes_before_relaxing": "La₃O₄, LaO₂ at 0.4 Å, LaO₃ at 2.0 Å, La₃O₃ at 2.4 Å", "on_the_relaxed_bare_face": "each element's outermost atom lies at a depth of 0.0 Å for La and 0.0 Å for O", "note": "The lattice lengths are the unstrained crystal's, and the bare levels the strained film's.", "hse06_gap_eV": 4.91, "r2scan_rvv10_gap_without_spin_orbit_coupling_eV": 3.78, "spin_orbit_coupling_included": true, "bare_ionisation_energy_eV": 5.04, "bare_electron_affinity_eV": 0.13}, "fit": "1 cell of La₂O₃(110) on 2 of InGaP₂(112), with [1-1-1] along [20-1], in 90.4 Å² and 188 atoms; the film is strained by +0.1% and −0.6% in the plane and +0.3% along its normal", "values": {"valence_offset_eV": -2.45, "conduction_offset_eV": 0.67, "work_of_separation_J_per_m2": 1.37, "shortest_distance_across_A": 1.91, "interface_dipole_eV": -2.98, "alignment": "straddling (type I), with the lower conduction edge in InGaP₂ and the higher valence edge in InGaP₂"}, "standard_errors": {}, "definitions": {"valence_offset_eV": "The film's valence edge less the substrate's.", "conduction_offset_eV": "The film's conduction edge less the substrate's.", "work_of_separation_J_per_m2": "The energy to part the interface into two relaxed slabs, with the film still strained.", "shortest_distance_across_A": "The shortest distance between an atom of the substrate and one of the film.", "interface_dipole_eV": "How far joining raises the film's levels against the substrate's, from where a common vacuum level puts them."}, "search": ["the learned potential PET-MAD, with D3's dispersion, relaxed 64 placings of 2 pairs of endings, and has a work of separation of 1.35 J/m² for this one", "InGaP₂ ends, before relaxing and in one cell of its face, in InGaP₂, InGaP₂ at 2.1 Å", "La₂O₃ ends, before relaxing and in one cell of its face, in La₃O₄, LaO₂ at 0.4 Å, LaO₃ at 2.0 Å, La₃O₃ at 2.4 Å", "InGaP₂'s indices are on its ordered cell's axes, and its (112) is the (110) face of its parent zincblende"], "other_endings": ["in the same DFT with La₂O₃ ending in LaO₃, La₃O₃ at 0.4 Å, La₃O₄ at 2.2 Å, LaO₂ at 2.5 Å, which ranks 0.10 J/m² behind: valence offset −2.02 eV, conduction offset +1.11 eV, dipole −2.42 eV and work of separation 1.28 J/m², with a bare ionisation energy of 5.16 eV for La₂O₃ and O–Ga nearest across (its joined cell's furthest atom, of O, moved 0.64 Å)"], "bonding": "shortest distance across 1.91 Å (O–Ga, the film's atom first); contacts within 1.17 times their covalent radii and 0.7 Å of both atoms' shortest: O–Ga 2.2 per nm² at 1.91–1.93 Å, O–In 2.2 per nm² at 2.13–2.21 Å, La–P 5.5 per nm² at 2.92–3.58 Å", "structure": {"cell_A": [[5.635, 8.022, 0.0], [-5.635, 8.022, 0.0], [0.0, 0.0, 53.76]], "symbols": "P In Ga P P In Ga P P In Ga P P In Ga P P In Ga P P In Ga P P In Ga P P In Ga P P In Ga P P In Ga P P In Ga P P In Ga P P In Ga P P In Ga P P In Ga P P In Ga P P In Ga P P In Ga P P In Ga P P In Ga P P In Ga P P In Ga P O La O O La La O O La O La O O O La La O O O La O La O O La La O O La O La O O O La La O O O La O La O O La La O O La O La O O O La La O O O La O La O O La La O O La O La O O O La La O O O La O La O O La La O O La O La O O O La La O O O La", "substrate_atoms": 88, "positions_from_the_learned_potential_A": [[-1.46, 9.68, 6.66], [-0.38, 3.82, 7.32], [-0.4, 7.75, 7.39], [3.95, 5.89, 6.81], [1.4, 7.71, 8.88], [-2.82, 9.8, 8.84], [2.81, 5.79, 8.91], [1.41, 3.87, 9.06], [-1.42, 13.75, 10.86], [-0.02, 7.84, 10.98], [-0.02, 3.8, 10.98], [-1.45, 9.91, 11.01], [1.41, 3.74, 12.87], [2.82, 5.83, 12.96], [-2.82, 9.84, 12.96], [1.41, 7.92, 13.04], [-1.41, 9.78, 14.88], [-0.0, 3.85, 14.96], [-0.0, 7.86, 14.96], [-1.41, 13.97, 15.05], [1.41, 7.8, 16.88], [-2.82, 9.9, 16.97], [2.82, 5.89, 16.97], [1.41, 3.97, 17.05], [-1.41, 13.85, 18.89], [0.0, 7.92, 18.97], [-0.0, 3.91, 18.97], [-1.41, 10.01, 19.06], [1.41, 3.85, 20.9], [2.82, 5.94, 20.98], [-2.82, 9.95, 20.98], [-4.23, 8.03, 21.06], [-1.41, 9.88, 22.88], [-0.01, 3.94, 22.97], [0.0, 7.98, 22.98], [-1.37, 14.06, 23.03], [1.44, 7.93, 24.89], [-2.82, 9.97, 24.95], [2.83, 6.0, 24.88], [1.46, 4.08, 25.02], [3.99, 5.91, 26.89], [5.46, 7.9, 26.9], [0.0, 4.09, 26.88], [-1.48, 10.04, 27.07], [4.18, 9.68, 6.66], [-0.38, 11.84, 7.32], [5.23, 7.75, 7.39], [-1.68, 5.89, 6.81], [-4.23, 7.71, 8.88], [2.82, 9.8, 8.84], [-2.83, 5.79, 8.91], [1.41, 11.9, 9.06], [-1.42, 5.73, 10.86], [-0.02, 15.86, 10.98], [-0.02, 11.82, 10.98], [4.18, 9.91, 11.01], [1.41, 11.76, 12.87], [-2.82, 5.83, 12.96], [2.82, 9.84, 12.96], [-4.23, 7.92, 13.04], [4.23, 9.78, 14.88], [0.0, 11.88, 14.96], [-0.0, 15.89, 14.96], [-1.41, 5.95, 15.05], [-4.23, 7.8, 16.88], [2.82, 9.9, 16.97], [-2.82, 5.89, 16.97], [1.41, 11.99, 17.05], [-1.41, 5.83, 18.89], [-0.0, 15.94, 18.97], [-0.0, 11.93, 18.97], [4.23, 10.01, 19.06], [1.41, 11.87, 20.9], [-2.82, 5.94, 20.98], [2.82, 9.95, 20.98], [1.41, 8.03, 21.06], [4.22, 9.88, 22.9], [0.03, 11.95, 23.03], [0.01, 15.99, 22.98], [-1.41, 6.04, 23.06], [-4.23, 7.87, 24.92], [2.91, 10.02, 25.05], [-2.85, 5.93, 24.94], [1.38, 12.05, 25.21], [-1.54, 5.84, 26.87], [-0.22, 7.91, 26.78], [-0.33, 12.05, 26.98], [-1.25, 2.12, 27.12], [0.73, 6.17, 47.1], [-0.56, 11.77, 47.05], [0.92, 9.98, 47.04], [0.15, 2.17, 46.89], [-0.59, 8.05, 46.83], [5.03, 8.08, 46.84], [4.13, 5.91, 46.81], [-2.15, 6.31, 46.57], [-0.64, 4.37, 46.65], [-1.97, 10.15, 46.49], [2.24, 6.23, 45.31], [-4.76, 7.87, 45.15], [0.49, 12.13, 45.07], [3.59, 8.34, 45.11], [1.9, 10.07, 44.93], [-3.8, 10.11, 45.03], [-2.1, 3.8, 44.83], [0.53, 7.98, 44.8], [0.89, 4.29, 44.84], [-3.44, 5.86, 44.72], [-2.13, 10.15, 43.23], [4.97, 7.85, 43.13], [3.39, 5.92, 43.17], [-1.8, 6.22, 43.01], [-0.65, 4.07, 42.93], [-0.67, 12.08, 42.93], [0.48, 1.92, 42.88], [0.9, 10.24, 42.72], [-0.66, 8.3, 42.72], [0.77, 14.05, 42.64], [-3.48, 10.31, 41.17], [-2.24, 3.85, 41.1], [3.82, 8.17, 41.08], [0.78, 4.36, 41.01], [2.47, 6.07, 40.94], [-3.17, 6.07, 40.94], [0.78, 7.78, 40.87], [-1.81, 12.0, 40.8], [-2.25, 8.28, 40.79], [2.14, 9.86, 40.71], [0.78, 14.16, 39.23], [-0.67, 3.84, 39.16], [0.91, 1.91, 39.14], [0.47, 10.22, 39.02], [4.97, 8.08, 38.94], [-0.67, 8.07, 38.93], [-1.82, 5.93, 38.85], [3.38, 6.23, 38.72], [-0.67, 12.32, 38.7], [3.52, 10.01, 38.64], [-3.48, 6.3, 37.15], [0.9, 7.87, 37.08], [0.47, 4.15, 37.07], [-2.12, 8.38, 36.99], [-3.81, 10.09, 36.93], [1.83, 10.09, 36.92], [-2.11, 11.79, 36.85], [-5.17, 7.98, 36.78], [0.9, 12.3, 36.77], [2.14, 5.85, 36.69], [3.52, 10.15, 35.21], [-0.68, 7.85, 35.14], [-2.25, 5.91, 35.12], [3.81, 6.22, 35.0], [-0.67, 12.09, 34.91], [-0.67, 4.07, 34.91], [0.48, 9.94, 34.82], [0.91, 2.22, 34.7], [4.97, 8.3, 34.68], [0.78, 6.01, 34.61], [2.14, 10.3, 33.08], [-2.23, 11.85, 33.05], [-1.82, 8.17, 33.06], [0.76, 12.37, 32.94], [-3.2, 6.07, 32.95], [2.46, 6.06, 32.94], [-4.85, 7.78, 32.87], [-1.79, 4.0, 32.8], [3.39, 8.26, 32.79], [-3.5, 9.84, 32.71], [0.74, 6.1, 31.22], [-0.71, 11.81, 31.1], [0.78, 9.91, 31.12], [0.49, 2.17, 30.95], [-0.72, 8.06, 30.88], [4.92, 8.03, 30.91], [3.86, 5.86, 30.88], [-2.37, 6.35, 30.73], [-0.74, 4.23, 30.7], [-2.22, 10.0, 30.6], [2.15, 6.27, 29.24], [-4.76, 7.84, 28.86], [0.35, 12.11, 28.77], [3.16, 8.33, 29.59], [1.83, 10.0, 28.91], [-3.86, 10.04, 28.96], [2.95, 11.78, 29.75], [0.52, 7.9, 28.79], [0.9, 4.19, 28.59], [-3.61, 5.73, 28.91]], "relaxed_positions_A": [[-1.46, 9.68, 6.66], [-0.38, 3.82, 7.32], [-0.4, 7.75, 7.39], [3.95, 5.89, 6.81], [1.4, 7.71, 8.88], [-2.82, 9.8, 8.84], [2.81, 5.79, 8.91], [1.41, 3.87, 9.06], [-1.42, 13.75, 10.86], [-0.02, 7.84, 10.98], [-0.02, 3.8, 10.98], [-1.45, 9.91, 11.01], [1.41, 3.74, 12.87], [2.82, 5.83, 12.96], [-2.82, 9.84, 12.96], [1.41, 7.92, 13.04], [-1.41, 9.78, 14.88], [0.0, 3.85, 14.96], [0.0, 7.86, 14.96], [-1.41, 13.97, 15.05], [1.41, 7.8, 16.88], [-2.82, 9.9, 16.97], [2.82, 5.89, 16.97], [1.41, 3.97, 17.05], [-1.41, 13.85, 18.89], [0.0, 7.92, 18.97], [0.0, 3.91, 18.97], [-1.41, 10.01, 19.06], [1.41, 3.85, 20.9], [2.82, 5.94, 20.98], [-2.82, 9.95, 20.98], [-4.23, 8.03, 21.06], [-1.41, 9.88, 22.88], [-0.01, 3.94, 22.98], [0.01, 7.98, 22.99], [-1.37, 14.06, 23.03], [1.43, 7.93, 24.91], [-2.83, 9.97, 24.95], [2.82, 6.0, 24.89], [1.45, 4.08, 25.03], [3.98, 5.9, 26.9], [5.44, 7.91, 26.92], [-0.01, 4.09, 26.89], [-1.49, 10.05, 27.07], [4.18, 9.68, 6.66], [-0.38, 11.84, 7.32], [5.23, 7.75, 7.39], [-1.68, 5.89, 6.81], [-4.23, 7.71, 8.88], [2.82, 9.8, 8.84], [-2.83, 5.79, 8.91], [1.41, 11.9, 9.06], [-1.42, 5.73, 10.86], [-0.02, 15.86, 10.98], [-0.02, 11.82, 10.98], [4.18, 9.91, 11.01], [1.41, 11.76, 12.87], [-2.82, 5.83, 12.96], [2.82, 9.84, 12.96], [-4.23, 7.92, 13.04], [4.23, 9.78, 14.88], [0.0, 11.88, 14.96], [0.0, 15.89, 14.96], [-1.41, 5.95, 15.05], [-4.23, 7.8, 16.88], [2.82, 9.9, 16.97], [-2.82, 5.89, 16.97], [1.41, 11.99, 17.05], [-1.41, 5.83, 18.89], [0.0, 15.94, 18.97], [0.0, 11.93, 18.97], [4.23, 10.01, 19.06], [1.41, 11.87, 20.9], [-2.82, 5.94, 20.98], [2.82, 9.95, 20.98], [1.41, 8.03, 21.06], [4.22, 9.88, 22.89], [0.03, 11.95, 23.03], [0.01, 15.99, 22.99], [-1.4, 6.04, 23.06], [-4.24, 7.86, 24.93], [2.91, 10.02, 25.04], [-2.85, 5.93, 24.93], [1.37, 12.05, 25.19], [-1.56, 5.84, 26.88], [-0.24, 7.92, 26.8], [-0.32, 12.05, 26.97], [-1.27, 2.13, 27.12], [0.75, 6.17, 47.15], [-0.54, 11.78, 47.09], [0.93, 9.98, 47.08], [0.17, 2.18, 46.94], [-0.57, 8.06, 46.87], [5.04, 8.09, 46.88], [4.15, 5.92, 46.86], [-2.14, 6.32, 46.61], [-0.63, 4.38, 46.7], [-1.96, 10.15, 46.54], [2.25, 6.23, 45.36], [-4.74, 7.87, 45.2], [0.51, 12.14, 45.11], [3.61, 8.34, 45.15], [1.91, 10.08, 44.98], [-3.78, 10.11, 45.07], [-2.08, 3.81, 44.88], [0.55, 7.98, 44.84], [0.91, 4.29, 44.88], [-3.43, 5.86, 44.76], [-2.12, 10.16, 43.28], [4.99, 7.85, 43.18], [3.41, 5.92, 43.21], [-1.78, 6.22, 43.05], [-0.63, 4.08, 42.97], [-0.66, 12.08, 42.98], [0.5, 1.92, 42.92], [0.92, 10.24, 42.77], [-0.65, 8.31, 42.77], [0.79, 14.05, 42.68], [-3.47, 10.31, 41.22], [-2.23, 3.86, 41.15], [3.84, 8.17, 41.13], [0.79, 4.37, 41.06], [2.49, 6.07, 40.99], [-3.15, 6.07, 40.99], [0.79, 7.78, 40.92], [-1.79, 12.01, 40.85], [-2.23, 8.29, 40.84], [2.16, 9.86, 40.76], [0.79, 14.17, 39.28], [-0.66, 3.84, 39.21], [0.93, 1.91, 39.19], [0.49, 10.23, 39.07], [4.98, 8.08, 38.98], [-0.65, 8.08, 38.98], [-1.8, 5.93, 38.89], [3.4, 6.23, 38.77], [-0.65, 12.32, 38.75], [3.53, 10.02, 38.68], [-3.47, 6.3, 37.2], [0.92, 7.87, 37.12], [0.49, 4.16, 37.11], [-2.1, 8.38, 37.04], [-3.79, 10.09, 36.97], [1.85, 10.09, 36.97], [-2.1, 11.8, 36.9], [-5.15, 7.99, 36.83], [0.92, 12.3, 36.81], [2.16, 5.85, 36.74], [3.54, 10.15, 35.26], [-0.66, 7.86, 35.19], [-2.23, 5.92, 35.17], [3.83, 6.22, 35.05], [-0.65, 12.1, 34.96], [-0.65, 4.07, 34.96], [0.49, 9.95, 34.87], [0.93, 2.22, 34.75], [4.99, 8.3, 34.73], [0.79, 6.01, 34.66], [2.16, 10.31, 33.11], [-2.22, 11.86, 33.08], [-1.81, 8.18, 33.08], [0.78, 12.38, 32.97], [-3.17, 6.07, 32.98], [2.48, 6.07, 32.96], [-4.84, 7.78, 32.9], [-1.76, 4.0, 32.83], [3.41, 8.27, 32.82], [-3.49, 9.84, 32.73], [0.76, 6.1, 31.23], [-0.69, 11.81, 31.13], [0.78, 9.9, 31.16], [0.5, 2.18, 30.96], [-0.7, 8.06, 30.9], [4.93, 8.04, 30.94], [3.87, 5.86, 30.89], [-2.35, 6.35, 30.73], [-0.74, 4.24, 30.71], [-2.21, 10.01, 30.61], [2.15, 6.28, 29.25], [-4.77, 7.86, 28.86], [0.36, 12.1, 28.75], [3.17, 8.33, 29.6], [1.83, 10.0, 28.92], [-3.85, 10.05, 28.98], [2.92, 11.78, 29.8], [0.53, 7.9, 28.78], [0.88, 4.19, 28.6], [-3.63, 5.73, 28.94]], "largest_force_eV_per_A": 0.055}, "run_times": ["structure search with the learned potential PET-MAD and D3 (188 atoms): 509 s on 16 vCPUs (AMD EPYC).", "r²SCAN+rVV10 potentials and edges of a bulk crystal in our DFT code, 2 runs (4 to 40 atoms): 5 to 14 s each on 16 vCPUs (AMD EPYC).", "HSE06 band edges of a bulk crystal in our DFT code (4 atoms): 8 s on 16 vCPUs (AMD EPYC).", "HSE06 band edges of a bulk crystal in our DFT code (40 atoms): 18 s on 60 vCPUs (AMD EPYC).", "r²SCAN+rVV10 relaxation of a slab in our DFT code, 5 runs (88 to 188 atoms): 75 to 1,111 s each on 16 vCPUs (AMD EPYC, Intel Xeon).", "r²SCAN+rVV10 single point of a slab in our DFT code, 5 runs (88 to 188 atoms): 46 to 272 s each on 16 vCPUs (Intel Xeon)."]}